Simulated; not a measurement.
{"material": "amorphous Si₈₅Sc₁₀Y₅ oxide", "family": "silicate, aluminate and oxynitride glasses", "design": {"Al": 0, "Mg": 0, "Sr": 0, "La": 0, "Y": 5, "Sc": 10, "Ta": 0, "Ti": 0, "nitrogen": 0}, "nominal_atomic_percent": {"Si": 29.06, "Sc": 3.42, "Y": 1.71, "O": 65.81}, "method": "One small cell of this glass, which a learned potential quenched from the melt. r²SCAN in the DFT code relaxed the atoms without spin, in a cell whose volume the potential had set, and HSE06 was run on the result. A gap lies between a cell's highest filled and lowest empty levels at Γ, so tail and defect states count. The formation energy is from the elements' crystals and O₂ and N₂ molecules, with no correction. The quench is many orders of magnitude faster than any real melt's, and the glass has no hydrogen or pores, so a deposited film may be denser or lighter. This composition may crystallise or unmix when it is really melted.", "check_against_measurements": "None of these values has been checked against measurements.", "atoms_in_the_cell": {"O": 52, "Sc": 3, "Si": 23, "Y": 1}, "shows_crystalline_order": false, "formation_energy_ev_per_atom": -3.011, "r2scan_gap_ev": 4.813, "hse06_gap_ev": 5.909, "relaxation": {"converged": true, "steps": 8, "energy_change_ev": -0.097, "largest_force_left_ev_per_angstrom": 0.027}, "structure_from_the_learned_potential": {"cubic_cell_side_angstrom": 10.604, "positions_angstrom": {"O": [[8.5, 1.854, 8.135], [8.439, 9.908, 4.46], [1.143, 1.308, 1.815], [2.41, 8.927, 7.023], [3.593, 2.002, 6.366], [1.709, 5.162, 3.405], [5.443, 4.87, 0.186], [1.949, 2.817, 4.57], [2.542, 4.972, 5.986], [6.738, 9.089, 7.385], [4.56, 6.757, 3.477], [10.361, 5.92, 1.757], [10.562, 3.486, 2.419], [10.433, 5.486, 9.783], [6.289, 1.932, 6.5], [1.891, 8.411, 9.669], [4.817, 0.158, 7.607], [7.975, 5.606, 0.55], [5.929, 7.219, 1.299], [3.294, 7.86, 1.361], [9.441, 7.764, 0.379], [9.586, 7.907, 3.239], [1.723, 4.609, 0.723], [8.355, 7.674, 5.697], [4.665, 4.736, 7.591], [0.978, 2.192, 6.975], [7.225, 4.119, 7.333], [4.096, 4.216, 3.923], [2.957, 6.706, 7.953], [5.004, 0.304, 4.883], [6.625, 6.592, 7.443], [3.872, 0.943, 2.61], [4.436, 8.646, 8.868], [5.964, 5.31, 5.287], [0.45, 2.866, 9.661], [0.274, 10.131, 7.586], [9.396, 1.323, 3.217], [9.095, 1.949, 0.803], [2.776, 10.325, 0.583], [2.339, 4.436, 8.767], [6.319, 2.406, 9.196], [6.459, 10.231, 9.746], [9.579, 10.571, 9.707], [1.766, 0.269, 5.392], [6.694, 0.628, 2.887], [6.377, 5.034, 2.668], [0.787, 8.864, 1.472], [8.745, 9.845, 1.807], [5.047, 9.223, 2.816], [8.904, 7.775, 8.246], [3.288, 2.271, 0.437], [0.19, 8.76, 5.368]], "Sc": [[10.198, 8.877, 9.131], [10.463, 1.449, 8.413], [7.91, 0.984, 10.098]], "Si": [[9.305, 8.55, 4.725], [4.703, 7.783, 2.21], [9.809, 8.599, 1.782], [3.069, 5.201, 7.484], [10.229, 1.981, 1.951], [9.498, 6.095, 0.399], [2.034, 1.822, 5.85], [5.274, 5.329, 3.821], [7.095, 2.565, 7.77], [7.696, 7.789, 7.202], [2.572, 4.298, 4.476], [5.67, 9.679, 8.474], [6.439, 5.66, 1.139], [1.037, 4.318, 9.853], [2.739, 1.134, 1.406], [4.927, 1.069, 6.297], [6.125, 5.196, 6.875], [2.209, 8.843, 0.674], [8.261, 0.179, 3.097], [1.152, 9.68, 6.305], [2.972, 8.24, 8.37], [0.837, 4.774, 2.103], [5.144, 0.164, 3.27]], "Y": [[4.449, 3.401, 9.774]]}}, "structure_relaxed_by_dft": {"cubic_cell_side_angstrom": 10.604, "positions_angstrom": {"O": [[8.474, 1.873, 8.129], [8.433, 9.892, 4.466], [1.155, 1.291, 1.812], [2.409, 8.963, 7.025], [3.622, 1.971, 6.294], [1.719, 5.154, 3.402], [5.47, 4.833, 0.229], [1.934, 2.817, 4.56], [2.526, 4.963, 5.994], [6.723, 9.084, 7.349], [4.533, 6.761, 3.446], [10.372, 5.911, 1.772], [10.558, 3.468, 2.404], [10.418, 5.481, 9.802], [6.303, 1.896, 6.457], [1.892, 8.45, 9.659], [4.796, 0.142, 7.593], [7.987, 5.587, 0.586], [5.929, 7.205, 1.283], [3.289, 7.819, 1.327], [9.439, 7.759, 0.404], [9.636, 7.911, 3.267], [1.72, 4.592, 0.725], [8.325, 7.644, 5.676], [4.644, 4.762, 7.611], [1.053, 2.229, 7.006], [7.193, 4.107, 7.301], [4.096, 4.228, 3.946], [2.914, 6.718, 7.944], [5.037, 0.223, 4.869], [6.653, 6.583, 7.499], [3.895, 0.975, 2.631], [4.45, 8.626, 8.855], [5.912, 5.404, 5.312], [0.432, 2.878, 9.67], [0.29, 10.183, 7.613], [9.433, 1.302, 3.259], [9.08, 1.899, 0.832], [2.827, 10.311, 0.62], [2.333, 4.433, 8.769], [6.258, 2.394, 9.139], [6.465, 10.235, 9.713], [9.563, 0.005, 9.685], [1.732, 0.278, 5.392], [6.717, 0.613, 2.873], [6.381, 5.053, 2.705], [0.8, 8.872, 1.456], [8.792, 9.839, 1.835], [5.037, 9.23, 2.748], [8.924, 7.836, 8.203], [3.302, 2.248, 0.439], [0.151, 8.767, 5.436]], "Sc": [[10.188, 8.933, 9.127], [10.445, 1.503, 8.381], [7.894, 1.004, 10.091]], "Si": [[9.296, 8.542, 4.742], [4.697, 7.773, 2.179], [9.832, 8.589, 1.804], [3.048, 5.21, 7.493], [10.228, 1.951, 1.965], [9.502, 6.094, 0.421], [2.045, 1.819, 5.842], [5.259, 5.354, 3.835], [7.064, 2.554, 7.738], [7.692, 7.795, 7.187], [2.569, 4.293, 4.484], [5.672, 9.676, 8.454], [6.452, 5.649, 1.165], [1.026, 4.316, 9.862], [2.753, 1.131, 1.423], [4.947, 1.032, 6.263], [6.109, 5.215, 6.892], [2.226, 8.843, 0.67], [8.286, 0.173, 3.112], [1.133, 9.705, 6.325], [2.971, 8.256, 8.36], [0.842, 4.752, 2.107], [5.16, 0.152, 3.255]], "Y": [[4.442, 3.412, 9.777]]}}, "run_times": ["a learned potential's quench at 7 K/ps in LAMMPS, 4 melts to a run, 4 runs (398 to 400 atoms): 4,187 to 4,237 s each on 4 vCPUs (AMD EPYC).", "a learned potential's quench of 6 small cells in LAMMPS (79 atoms): 218 s on 4 vCPUs (AMD EPYC).", "r²SCAN relaxation, 6 runs (79 atoms): 34 to 52 s each on 16 vCPUs (AMD EPYC, Intel Xeon).", "r²SCAN single point, 6 runs (79 atoms): 10 to 12 s each on 16 vCPUs (AMD EPYC).", "HSE06 single point, 6 runs (79 atoms): 21 to 22 s each on 16 vCPUs (AMD EPYC)."]}